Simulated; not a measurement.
{"material": "I4/mmm CsAuCl₃(001) on R-3m B₆O(01-12)", "family": "junctions of semiconductors and insulators", "design": {"substrate": "B6O", "film": "CsAuCl3", "fit": 1}, "method": "One abrupt interface between two stoichiometric slabs in vacuum, at 0 K, with the film strained to the substrate. Indices are on the axes of each space group's standard setting. Each crystal was relaxed beforehand in r²SCAN+rVV10 in VASP. The learned potential PET-MAD ranked its faces and endings, and with D3 chose the arrangement, and but for magnetic metals and some other magnets set the film's thinning and inner displacements and each slab's far face, which DFT holds as they are. r²SCAN+rVV10 in our DFT code (PAW, 480 eV, dipole correction) relaxed up to 6 Å on each side of the interface, and the same atoms of each slab alone, for up to three pairs of endings. The values are those of the pair with the highest work of separation less the cost of its two cuts, which is the potential's less what the bare slabs gain in DFT. Band edges are those of the unstrained bulk crystals in HSE06, plus any spin–orbit shift from r²SCAN in VASP, lined up by the atoms' potentials in each slab's middle, and followed to the interface along any field there.", "check_against_measurements": {"summary": "The valence offsets were compared with published measurements on 103 pairs, whatever face was measured, and the conduction offsets on 40, many of them derived from measured gaps. They were 0.91 and 0.93 eV off (root mean square). Half of the valence offsets were within 0.38 eV, but 19 missed by over 1 eV, and the worst by 3.9 eV. Sorted afterwards, those with a face that is said to be made neutral by a partly filled plane, or with a warning of a field, did no better than predicting no change, and those with a gap of over 6 eV were about 1.2 eV off. The work and the dipole are unchecked. About a fifth of the library was added after this comparison: most of its magnets, ordered alloys and semimetals, every crystal of over 24 atoms, and those with Pr, Nd or a noble gas.", "properties": {"valence offset": {"bar": "missed, with a mean error in a change of 0.92 eV, against a bar of 0.35 and 1.76 for predicting no change", "least_change_taken_as_resolved": "0.95 eV"}, "conduction offset": {"bar": "missed, with a mean error in a change of 0.70 eV, against a bar of 0.35 and 1.42 for predicting no change", "least_change_taken_as_resolved": "0.95 eV"}}}, "known_limit": "Our DFT code often warns that a k-mesh, which is shifted off Γ, lacks the crystal's symmetry. For 107 bulk crystals with that warning, the HSE06 gaps were within 0.1 eV of VASP's. Its effect on the slabs is untested.", "warnings": ["Nothing tests how far the two crystals would react in time, or whether this interface could be grown. Other faces, endings or oxygen contents can give very different values."], "caution": "Some of these results are doubtful; see the notes after them.", "substrate": {"formula": "B6O", "space_group": "R-3m", "lattice_lengths_A": [5.373, 5.373, 12.259], "face": "(01-12)", "cells_in_the_ending": 1, "outer_planes_before_relaxing": "B₃, O at 0.6 Å, B₂ at 1.0 Å, B₂ at 1.5 Å", "on_the_relaxed_bare_face": "each element's outermost atom lies at a depth of 0.0 Å for B and 0.5 Å for O", "hse06_gap_eV": 2.8, "r2scan_rvv10_gap_without_spin_orbit_coupling_eV": 2.11, "spin_orbit_coupling_included": false, "bare_ionisation_energy_eV": 6.37, "bare_electron_affinity_eV": 3.56}, "film": {"formula": "CsAuCl3", "space_group": "I4/mmm", "lattice_lengths_A": [7.327, 7.327, 10.779], "face": "(001)", "cells_in_the_ending": 1, "outer_planes_before_relaxing": "Cs, Cl at 0.4 Å, Au₂Cl₄ at 2.7 Å (the cut goes through a plane of Cs₂, and leaves it partly filled, with Cs)", "on_the_relaxed_bare_face": "each element's outermost atom lies at a depth of 0.0 Å for Cl, 0.3 Å for Cs and 2.3 Å for Au", "note": "The lattice lengths are the unstrained crystal's, and the bare levels the strained film's.", "hse06_gap_eV": 0.84, "r2scan_rvv10_gap_without_spin_orbit_coupling_eV": 0.47, "spin_orbit_coupling_included": true, "bare_ionisation_energy_eV": 5.09, "bare_electron_affinity_eV": 4.25}, "fit": "1 cell of CsAuCl₃(001) on 2 of B₆O(01-12), with [010] along [2-201], in 55.1 Å² and 190 atoms; the film is strained by +3.7% and −1.0% in the plane and −0.2% along its normal", "values": {"valence_offset_eV": 0.44, "conduction_offset_eV": -1.53, "work_of_separation_J_per_m2": 0.45, "shortest_distance_across_A": 1.89, "interface_dipole_eV": -0.84, "alignment": "straddling (type I), with the lower conduction edge in CsAuCl₃ and the higher valence edge in CsAuCl₃"}, "standard_errors": {}, "definitions": {"valence_offset_eV": "The film's valence edge less the substrate's.", "conduction_offset_eV": "The film's conduction edge less the substrate's.", "work_of_separation_J_per_m2": "The energy to part the interface into two relaxed slabs, with the film still strained.", "shortest_distance_across_A": "The shortest distance between an atom of the substrate and one of the film.", "interface_dipole_eV": "How far joining raises the film's levels against the substrate's, from where a common vacuum level puts them."}, "search": ["the learned potential PET-MAD, with D3's dispersion, relaxed 32 placings, and has a work of separation of 0.62 J/m² for this one", "B₆O ends, before relaxing and in one cell of its face, in B₃, O at 0.6 Å, B₂ at 1.0 Å, B₂ at 1.5 Å", "CsAuCl₃ ends, before relaxing and in one cell of its face, in Cs, Cl at 0.4 Å, Au₂Cl₄ at 2.7 Å (the cut goes through a plane of Cs₂, and leaves it partly filled, with Cs)"], "other_endings": [], "bonding": "shortest distance across 1.89 Å (Cl–B, the film's atom first); contacts within 1.17 times their covalent radii and 0.7 Å of both atoms' shortest: Cl–B 1.8 per nm² at 1.89 Å, Cs–O 1.8 per nm² at 3.14 Å, Cs–B 3.6 per nm² at 3.16–3.37 Å", "structure": {"cell_A": [[5.13, 5.373, 0.0], [-5.13, 5.373, 0.0], [0.0, 0.0, 60.48]], "symbols": "B B B O B B B B B B O B B B B B B O B B B B B B O B B B B B B O B B B B B B O B B B B B B O B B B B B B O B B B B B B O B B B B B B O B B B B B B O B B B B B B O B B B B B B O B B B B B B O B B B B B B O B B B B B B O B B B B B B O B B B B B B O B B B B B B O B B B B B B O B B B Cs Cl Au Au Cl Cl Cl Cl Cl Cs Cs Cl Au Au Cl Cl Cl Cl Cl Cs Cs Cl Au Au Cl Cl Cl Cl Cl Cs Cs Cl Au Au Cl Cl Cl Cl Cl Cs Cs Cl Au Au Cl Cl Cl Cl Cl Cs", "substrate_atoms": 140, "positions_from_the_learned_potential_A": [[0.87, 2.69, 7.46], [-2.88, 7.25, 7.72], [2.25, 3.5, 7.72], [-5.01, 5.37, 8.03], [0.74, 1.2, 8.38], [0.74, 4.17, 8.38], [-1.82, 8.06, 8.82], [-0.18, 8.06, 8.85], [2.32, 4.12, 9.32], [-2.81, 6.62, 9.32], [-2.19, 5.37, 9.77], [0.78, 3.56, 10.09], [0.78, 1.81, 10.08], [2.29, 2.69, 10.33], [-1.47, 5.37, 11.07], [0.05, 4.48, 11.3], [0.05, 0.9, 11.3], [-2.13, 8.06, 11.65], [3.64, 3.96, 12.09], [-1.49, 6.78, 12.09], [-4.15, 5.37, 12.53], [-2.47, 5.37, 12.56], [0.01, 1.41, 13.0], [0.01, 3.96, 13.0], [0.63, 2.69, 13.45], [-1.53, 6.26, 13.79], [3.6, 4.48, 13.79], [-0.02, 5.37, 14.04], [1.34, 2.69, 14.76], [-2.27, 7.17, 15.01], [2.86, 3.58, 15.01], [-4.44, 5.37, 15.35], [-3.81, 6.65, 15.8], [1.32, 4.1, 15.8], [-1.34, 8.06, 16.23], [0.35, 2.69, 16.27], [2.82, 4.1, 16.7], [-2.31, 6.65, 16.7], [-1.69, 5.37, 17.15], [1.28, 3.58, 17.49], [1.28, 1.8, 17.49], [-2.33, 8.06, 17.74], [-0.98, 5.37, 18.46], [0.54, 4.48, 18.71], [0.54, 0.89, 18.71], [-1.62, 8.06, 19.05], [-1.0, 9.33, 19.5], [-1.0, 6.78, 19.5], [-3.66, 5.37, 19.94], [-1.97, 5.37, 19.97], [0.5, 1.41, 20.41], [0.5, 3.96, 20.41], [1.14, 2.69, 20.85], [-1.04, 6.27, 21.2], [4.09, 4.48, 21.2], [-4.66, 5.37, 21.43], [1.84, 2.69, 22.17], [-1.77, 7.19, 22.42], [3.36, 3.57, 22.42], [-3.93, 5.37, 22.73], [-3.31, 6.63, 23.18], [1.82, 4.13, 23.18], [-0.82, 8.06, 23.67], [0.82, 2.69, 23.68], [3.39, 4.17, 24.13], [-1.74, 6.58, 24.13], [-1.13, 5.37, 24.47], [1.88, 3.5, 24.78], [-3.24, 7.26, 24.77], [-1.86, 8.06, 25.08], [0.87, 8.06, 7.46], [2.25, 7.25, 7.72], [-2.88, 3.5, 7.72], [0.12, 5.37, 8.03], [0.74, 6.57, 8.38], [0.74, 9.55, 8.38], [-1.82, 2.69, 8.82], [-0.18, 2.69, 8.85], [-2.81, 4.12, 9.32], [2.32, 6.62, 9.32], [2.94, 5.37, 9.77], [0.78, 8.94, 10.09], [0.78, 7.18, 10.08], [2.29, 8.06, 10.33], [3.66, 5.37, 11.07], [0.05, 9.85, 11.3], [0.05, 6.27, 11.3], [-2.13, 2.69, 11.65], [-1.49, 3.96, 12.09], [3.64, 6.78, 12.09], [0.98, 5.37, 12.53], [2.67, 5.37, 12.56], [0.01, 6.78, 13.0], [0.01, 9.33, 13.0], [0.63, 8.06, 13.45], [3.6, 6.26, 13.79], [-1.53, 4.48, 13.79], [5.11, 5.37, 14.04], [1.34, 8.06, 14.76], [2.86, 7.17, 15.01], [-2.27, 3.58, 15.01], [0.69, 5.37, 15.35], [1.32, 6.65, 15.8], [-3.81, 4.1, 15.8], [-1.34, 2.69, 16.23], [0.35, 8.06, 16.27], [-2.31, 4.1, 16.7], [2.82, 6.65, 16.7], [3.44, 5.37, 17.15], [1.28, 8.95, 17.49], [1.28, 7.17, 17.49], [-2.33, 2.69, 17.74], [4.15, 5.37, 18.46], [0.54, 9.86, 18.71], [0.54, 6.26, 18.71], [-1.62, 2.69, 19.05], [-1.0, 3.96, 19.5], [-1.0, 1.41, 19.5], [1.47, 5.37, 19.94], [3.16, 5.37, 19.97], [0.5, 6.78, 20.41], [0.5, 9.33, 20.41], [1.14, 8.06, 20.83], [4.09, 6.27, 21.2], [-1.04, 4.48, 21.2], [0.47, 5.37, 21.44], [1.84, 8.06, 22.14], [3.35, 7.18, 22.42], [-1.78, 3.56, 22.41], [1.2, 5.38, 22.73], [1.82, 6.63, 23.18], [-3.31, 4.11, 23.16], [-0.84, 2.69, 23.64], [0.84, 8.06, 23.66], [-1.75, 4.17, 24.1], [3.39, 6.58, 24.13], [4.02, 5.38, 24.49], [-3.25, 3.48, 24.76], [1.88, 7.26, 24.78], [-1.79, 2.7, 25.15], [-4.37, 5.08, 52.77], [-1.81, 2.39, 53.02], [-1.8, 2.39, 50.71], [-1.8, 7.76, 50.58], [0.57, 7.79, 50.57], [0.96, 2.37, 50.59], [3.31, 4.73, 50.55], [-1.78, 5.42, 50.55], [-1.79, 2.38, 48.39], [0.76, 5.08, 47.93], [-4.37, 5.08, 47.85], [-1.8, 7.77, 47.53], [-1.8, 7.77, 45.22], [-1.8, 2.39, 45.22], [0.57, 2.38, 45.22], [0.96, 7.78, 45.22], [-1.79, 4.75, 45.22], [3.31, 5.41, 45.22], [-1.8, 7.76, 42.91], [-4.37, 5.08, 42.53], [0.76, 5.08, 42.53], [-1.8, 2.39, 42.15], [-1.8, 2.39, 39.84], [-1.8, 7.77, 39.84], [0.57, 7.75, 39.84], [0.96, 2.41, 39.84], [3.34, 4.75, 39.84], [-1.82, 5.41, 39.84], [-1.8, 2.39, 37.53], [0.76, 5.08, 37.15], [-4.37, 5.08, 37.14], [-1.8, 7.77, 36.77], [-1.8, 7.77, 34.46], [-1.8, 2.39, 34.46], [0.57, 2.38, 34.46], [0.96, 7.78, 34.46], [-1.79, 4.75, 34.45], [3.31, 5.41, 34.45], [-1.8, 7.76, 32.15], [-4.4, 5.08, 31.89], [0.72, 5.07, 31.79], [-2.0, 2.34, 31.28], [-1.78, 2.48, 28.99], [-1.78, 7.76, 29.08], [0.58, 7.72, 28.86], [0.99, 2.37, 29.35], [3.27, 4.74, 29.17], [-1.76, 5.41, 29.16], [-0.91, 2.84, 26.74], [-4.48, 5.19, 27.14]], "relaxed_positions_A": [[0.87, 2.69, 7.46], [-2.88, 7.25, 7.72], [2.25, 3.5, 7.72], [-5.01, 5.37, 8.03], [0.74, 1.2, 8.38], [0.74, 4.17, 8.38], [-1.82, 8.06, 8.82], [-0.18, 8.06, 8.85], [2.32, 4.12, 9.32], [-2.81, 6.62, 9.32], [-2.19, 5.37, 9.77], [0.78, 3.56, 10.09], [0.78, 1.81, 10.08], [2.29, 2.69, 10.33], [-1.47, 5.37, 11.07], [0.05, 4.48, 11.3], [0.05, 0.9, 11.3], [-2.13, 8.06, 11.65], [3.64, 3.96, 12.09], [-1.49, 6.78, 12.09], [-4.15, 5.37, 12.53], [-2.47, 5.37, 12.56], [0.01, 1.41, 13.0], [0.01, 3.96, 13.0], [0.63, 2.69, 13.45], [-1.53, 6.26, 13.79], [3.6, 4.48, 13.79], [-0.02, 5.37, 14.04], [1.34, 2.69, 14.76], [-2.27, 7.17, 15.01], [2.86, 3.58, 15.01], [-4.44, 5.37, 15.35], [-3.81, 6.65, 15.8], [1.32, 4.1, 15.8], [-1.34, 8.06, 16.23], [0.35, 2.69, 16.27], [2.82, 4.1, 16.7], [-2.31, 6.65, 16.7], [-1.69, 5.37, 17.15], [1.28, 3.58, 17.49], [1.28, 1.8, 17.49], [-2.33, 8.06, 17.74], [-0.98, 5.37, 18.46], [0.54, 4.48, 18.71], [0.54, 0.89, 18.71], [-1.62, 8.06, 19.05], [-1.0, 9.33, 19.5], [-1.0, 6.78, 19.5], [-3.66, 5.37, 19.94], [-1.97, 5.37, 19.97], [0.5, 1.41, 20.41], [0.5, 3.96, 20.41], [1.13, 2.69, 20.86], [-1.04, 6.26, 21.2], [4.09, 4.48, 21.2], [-4.65, 5.37, 21.44], [1.84, 2.69, 22.17], [-1.77, 7.18, 22.43], [3.37, 3.57, 22.43], [-3.93, 5.37, 22.74], [-3.31, 6.62, 23.19], [1.82, 4.13, 23.19], [-0.8, 8.06, 23.64], [0.84, 2.69, 23.68], [3.4, 4.18, 24.13], [-1.73, 6.57, 24.13], [-1.15, 5.36, 24.51], [1.91, 3.49, 24.78], [-3.22, 7.27, 24.78], [-1.86, 8.06, 25.05], [0.87, 8.06, 7.46], [2.25, 7.25, 7.72], [-2.88, 3.5, 7.72], [0.12, 5.37, 8.03], [0.74, 6.57, 8.38], [0.74, 9.55, 8.38], [-1.82, 2.69, 8.82], [-0.18, 2.69, 8.85], [-2.81, 4.12, 9.32], [2.32, 6.62, 9.32], [2.94, 5.37, 9.77], [0.78, 8.94, 10.09], [0.78, 7.18, 10.08], [2.29, 8.06, 10.33], [3.66, 5.37, 11.07], [0.05, 9.85, 11.3], [0.05, 6.27, 11.3], [-2.13, 2.69, 11.65], [-1.49, 3.96, 12.09], [3.64, 6.78, 12.09], [0.98, 5.37, 12.53], [2.67, 5.37, 12.56], [0.01, 6.78, 13.0], [0.01, 9.33, 13.0], [0.63, 8.06, 13.45], [3.6, 6.26, 13.79], [-1.53, 4.48, 13.79], [5.11, 5.37, 14.04], [1.34, 8.06, 14.76], [2.86, 7.17, 15.01], [-2.27, 3.58, 15.01], [0.69, 5.37, 15.35], [1.32, 6.65, 15.8], [-3.81, 4.1, 15.8], [-1.34, 2.69, 16.23], [0.35, 8.06, 16.27], [-2.31, 4.1, 16.7], [2.82, 6.65, 16.7], [3.44, 5.37, 17.15], [1.28, 8.95, 17.49], [1.28, 7.17, 17.49], [-2.33, 2.69, 17.74], [4.15, 5.37, 18.46], [0.54, 9.86, 18.71], [0.54, 6.26, 18.71], [-1.62, 2.69, 19.05], [-1.0, 3.96, 19.5], [-1.0, 1.41, 19.5], [1.47, 5.37, 19.94], [3.16, 5.37, 19.97], [0.5, 6.78, 20.41], [0.5, 9.33, 20.41], [1.14, 8.06, 20.84], [4.09, 6.26, 21.21], [-1.04, 4.48, 21.2], [0.48, 5.37, 21.44], [1.85, 8.06, 22.15], [3.36, 7.18, 22.43], [-1.77, 3.56, 22.42], [1.2, 5.37, 22.74], [1.83, 6.64, 23.2], [-3.3, 4.1, 23.18], [-0.83, 2.69, 23.65], [0.86, 8.06, 23.64], [-1.76, 4.16, 24.12], [3.38, 6.59, 24.14], [3.99, 5.38, 24.53], [-3.26, 3.48, 24.78], [1.87, 7.26, 24.81], [-1.81, 2.7, 25.13], [-4.35, 5.05, 52.78], [-1.79, 2.36, 53.03], [-1.78, 2.36, 50.72], [-1.78, 7.74, 50.59], [0.59, 7.76, 50.59], [0.98, 2.34, 50.6], [3.33, 4.71, 50.57], [-1.76, 5.4, 50.56], [-1.77, 2.36, 48.4], [0.78, 5.05, 47.94], [-4.35, 5.06, 47.87], [-1.78, 7.74, 47.54], [-1.78, 7.74, 45.23], [-1.78, 2.37, 45.23], [0.59, 2.36, 45.23], [0.98, 7.75, 45.23], [-1.77, 4.72, 45.23], [3.33, 5.39, 45.23], [-1.78, 7.74, 42.92], [-4.35, 5.06, 42.54], [0.78, 5.06, 42.54], [-1.78, 2.37, 42.16], [-1.78, 2.37, 39.85], [-1.78, 7.74, 39.85], [0.59, 7.73, 39.85], [0.98, 2.38, 39.85], [3.36, 4.72, 39.85], [-1.8, 5.39, 39.85], [-1.78, 2.37, 37.54], [0.78, 5.06, 37.16], [-4.35, 5.06, 37.16], [-1.78, 7.74, 36.78], [-1.78, 7.74, 34.47], [-1.78, 2.37, 34.47], [0.59, 2.36, 34.47], [0.98, 7.75, 34.47], [-1.77, 4.72, 34.47], [3.33, 5.39, 34.46], [-1.78, 7.74, 32.16], [-4.39, 5.05, 31.88], [0.73, 5.05, 31.82], [-2.0, 2.34, 31.28], [-1.76, 2.5, 28.99], [-1.79, 7.76, 29.14], [0.56, 7.75, 28.92], [1.01, 2.34, 29.44], [3.25, 4.73, 29.21], [-1.75, 5.42, 29.18], [-0.91, 2.86, 26.78], [-4.5, 5.2, 27.12]], "largest_force_eV_per_A": 0.039}, "notes_on_the_results": {"warnings": ["CsAuCl₃'s bare levels, and so the dipole, are those of its partly filled plane, and may be far from a real surface's. So may the line-up, where the crystals hardly bond.", "The joined cell has next to no gap in r²SCAN, so the offsets depend on how the states there are filled."]}, "run_times": ["structure search with the learned potential PET-MAD and D3 (190 atoms): 462 s on 16 vCPUs (AMD EPYC).", "r²SCAN+rVV10 potentials and edges of a bulk crystal in our DFT code, 2 runs (10 to 14 atoms): 4 to 8 s each on 16 vCPUs (AMD EPYC).", "HSE06 band edges of a bulk crystal in our DFT code, 2 runs (10 to 14 atoms): 8 to 12 s each on 16 vCPUs (AMD EPYC, Intel Xeon).", "r²SCAN+rVV10 relaxation of a slab in our DFT code, 3 runs (50 to 190 atoms): 33 to 427 s each on 16 vCPUs (Intel Xeon).", "r²SCAN+rVV10 single point of a slab in our DFT code, 3 runs (50 to 190 atoms): 48 to 347 s each on 16 vCPUs (Intel Xeon)."]}